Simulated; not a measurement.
{"material": "Fd-3m La₂Zr₂O₇(110) on F-43m CdSe(110)", "family": "junctions of semiconductors and insulators", "design": {"substrate": "CdSe F-43m", "film": "La2Zr2O7", "fit": 1}, "method": "One abrupt interface between two stoichiometric slabs in vacuum, at 0 K, with the film strained to the substrate. Indices are on the axes of each space group's standard setting. Each crystal was relaxed beforehand in r²SCAN+rVV10 in VASP. The learned potential PET-MAD ranked its faces and endings, and with D3 chose the arrangement, and but for magnetic metals and some other magnets set the film's thinning and inner displacements and each slab's far face, which DFT holds as they are. r²SCAN+rVV10 in our DFT code (PAW, 480 eV, dipole correction) relaxed up to 6 Å on each side of the interface, and the same atoms of each slab alone, for up to three pairs of endings. The values are those of the pair with the highest work of separation less the cost of its two cuts, which is the potential's less what the bare slabs gain in DFT. Band edges are those of the unstrained bulk crystals in HSE06, plus any spin–orbit shift from r²SCAN in VASP, lined up by the atoms' potentials in each slab's middle, and followed to the interface along any field there.", "check_against_measurements": {"summary": "The valence offsets were compared with published measurements on 103 pairs, whatever face was measured, and the conduction offsets on 40, many of them derived from measured gaps. They were 0.91 and 0.93 eV off (root mean square). Half of the valence offsets were within 0.38 eV, but 19 missed by over 1 eV, and the worst by 3.9 eV. Sorted afterwards, those with a face that is said to be made neutral by a partly filled plane, or with a warning of a field, did no better than predicting no change, and those with a gap of over 6 eV were about 1.2 eV off. The work and the dipole are unchecked. About a fifth of the library was added after this comparison: most of its magnets, ordered alloys and semimetals, every crystal of over 24 atoms, and those with Pr, Nd or a noble gas.", "properties": {"valence offset": {"bar": "missed, with a mean error in a change of 0.92 eV, against a bar of 0.35 and 1.76 for predicting no change", "least_change_taken_as_resolved": "0.95 eV"}, "conduction offset": {"bar": "missed, with a mean error in a change of 0.70 eV, against a bar of 0.35 and 1.42 for predicting no change", "least_change_taken_as_resolved": "0.95 eV"}}}, "known_limit": "Our DFT code often warns that a k-mesh, which is shifted off Γ, lacks the crystal's symmetry. For 107 bulk crystals with that warning, the HSE06 gaps were within 0.1 eV of VASP's. Its effect on the slabs is untested.", "warnings": ["Nothing tests how far the two crystals would react in time, or whether this interface could be grown. Other faces, endings or oxygen contents can give very different values."], "caution": "Some of these results are doubtful; see the notes after them.", "substrate": {"formula": "CdSe", "space_group": "F-43m", "lattice_lengths_A": [6.111, 6.111, 6.111], "face": "(110)", "cells_in_the_ending": 1, "outer_planes_before_relaxing": "CdSe, CdSe at 2.2 Å", "on_the_relaxed_bare_face": "each element's outermost atom lies at a depth of 0.0 Å for Se and 0.7 Å for Cd", "hse06_gap_eV": 1.39, "r2scan_rvv10_gap_without_spin_orbit_coupling_eV": 1.01, "spin_orbit_coupling_included": true, "bare_ionisation_energy_eV": 6.18, "bare_electron_affinity_eV": 4.79}, "film": {"formula": "La2Zr2O7", "space_group": "Fd-3m", "lattice_lengths_A": [10.784, 10.784, 10.784], "face": "(110)", "cells_in_the_ending": 1, "outer_planes_before_relaxing": "O₂, LaZr at 0.3 Å, O₂ at 0.7 Å, La₂Zr₂O₆ at 2.2 Å (the cut goes through a plane of O₄, and leaves it partly filled, with O₂)", "on_the_relaxed_bare_face": "each element's outermost atom lies at a depth of 0.0 Å for O, 0.2 Å for La and 0.3 Å for Zr", "note": "The lattice lengths are the unstrained crystal's, and the bare levels the strained film's.", "hse06_gap_eV": 5.55, "r2scan_rvv10_gap_without_spin_orbit_coupling_eV": 4.49, "spin_orbit_coupling_included": true, "bare_ionisation_energy_eV": 6.63, "bare_electron_affinity_eV": 1.09}, "fit": "1 cell of La₂Zr₂O₇(110) on 3 of CdSe(110), with [1-10] along [1-1-2], in 79.2 Å² and 176 atoms; the film is strained by −1.8% and −1.8% in the plane and +1.6% along its normal", "values": {"valence_offset_eV": -1.45, "conduction_offset_eV": 2.71, "work_of_separation_J_per_m2": 0.46, "shortest_distance_across_A": 2.17, "interface_dipole_eV": -1.0, "alignment": "straddling (type I), with the lower conduction edge in CdSe and the higher valence edge in CdSe"}, "standard_errors": {}, "definitions": {"valence_offset_eV": "The film's valence edge less the substrate's.", "conduction_offset_eV": "The film's conduction edge less the substrate's.", "work_of_separation_J_per_m2": "The energy to part the interface into two relaxed slabs, with the film still strained.", "shortest_distance_across_A": "The shortest distance between an atom of the substrate and one of the film.", "interface_dipole_eV": "How far joining raises the film's levels against the substrate's, from where a common vacuum level puts them."}, "search": ["the learned potential PET-MAD, with D3's dispersion, relaxed 32 placings, and has a work of separation of 0.50 J/m² for this one", "CdSe ends, before relaxing and in one cell of its face, in CdSe, CdSe at 2.2 Å", "La₂Zr₂O₇ ends, before relaxing and in one cell of its face, in O₂, LaZr at 0.3 Å, O₂ at 0.7 Å, La₂Zr₂O₆ at 2.2 Å (the cut goes through a plane of O₄, and leaves it partly filled, with O₂)"], "other_endings": [], "bonding": "shortest distance across 2.17 Å (O–Cd, the film's atom first); contacts within 1.17 times their covalent radii and 0.7 Å of both atoms' shortest: O–Cd 2.5 per nm² at 2.17–2.28 Å, Zr–Se 1.3 per nm² at 2.99 Å, La–Se 2.5 per nm² at 3.39–3.56 Å", "structure": {"cell_A": [[4.321, 6.111, 0.0], [-8.642, 6.111, 0.0], [0.0, 0.0, 57.6]], "symbols": "Cd Se Cd Se Cd Se Cd Se Cd Se Cd Se Cd Se Cd Se Cd Se Cd Se Cd Se Cd Se Cd Se Cd Se Cd Se Cd Se Cd Se Cd Se Cd Se Cd Se Cd Se Cd Se Cd Se Cd Se Cd Se Cd Se Cd Se Cd Se Cd Se Cd Se Cd Se Cd Se Cd Se O O La Zr O O La La Zr Zr O O O O O O O O O O La La Zr Zr O O O O La La Zr Zr O O O O O O O O O O La La Zr Zr O O O O La La Zr Zr O O O O O O O O O O La La Zr Zr O O O O La La Zr Zr O O O O O O O O O O La La Zr Zr O O O O La La Zr Zr O O O O O O O O La Zr O O", "substrate_atoms": 66, "positions_from_the_learned_potential_A": [[-4.32, 6.59, 7.95], [-2.15, 7.8, 7.22], [-2.16, 9.18, 9.45], [-4.32, 10.71, 9.62], [-4.32, 6.15, 11.77], [-2.16, 7.68, 11.68], [-2.16, 9.17, 13.88], [-4.32, 10.69, 13.88], [-4.32, 6.11, 16.04], [-2.16, 7.64, 16.04], [-2.16, 9.17, 18.2], [-4.32, 10.69, 18.2], [-4.32, 6.11, 20.36], [-2.16, 7.64, 20.36], [-2.16, 9.17, 22.52], [-4.32, 10.69, 22.52], [-4.37, 6.19, 24.59], [-2.14, 7.62, 24.72], [-2.15, 9.1, 26.92], [-4.31, 10.59, 26.64], [-4.1, 6.48, 28.35], [-2.32, 8.03, 29.35], [0.0, 0.48, 7.95], [-6.48, 7.8, 7.22], [2.17, 3.07, 9.45], [0.0, 4.6, 9.62], [0.01, 0.04, 11.77], [-6.48, 7.68, 11.68], [2.16, 3.06, 13.88], [-0.0, 4.58, 13.88], [0.0, 0.0, 16.04], [-6.48, 7.64, 16.04], [2.16, 3.06, 18.2], [-0.0, 4.58, 18.2], [-0.0, 0.0, 20.36], [-6.48, 7.64, 20.36], [2.16, 3.06, 22.52], [-0.0, 4.58, 22.52], [-8.58, 6.17, 24.6], [-6.5, 7.75, 24.77], [2.11, 3.11, 27.03], [-0.02, 4.72, 27.07], [-8.33, 6.05, 28.59], [-6.31, 7.61, 29.08], [0.0, 6.59, 7.95], [-2.15, 1.69, 7.22], [-2.16, 3.07, 9.45], [-4.32, 4.6, 9.62], [0.01, 6.15, 11.77], [-2.16, 1.57, 11.68], [-2.16, 3.06, 13.88], [-4.32, 4.58, 13.88], [0.0, 6.11, 16.04], [2.16, 7.64, 16.04], [-2.16, 3.06, 18.2], [-4.32, 4.58, 18.2], [0.0, 6.11, 20.36], [-2.16, 1.53, 20.36], [-2.16, 3.06, 22.52], [-4.32, 4.58, 22.52], [0.0, 6.05, 24.72], [2.16, 7.59, 24.6], [-2.09, 3.17, 26.58], [-4.32, 4.54, 26.71], [-0.14, 6.73, 28.92], [-2.0, 1.51, 28.61], [2.28, 4.03, 50.37], [-0.08, 0.69, 50.38], [-0.14, 3.25, 50.17], [2.36, 6.06, 50.03], [-2.37, 2.02, 49.78], [0.27, 5.75, 49.78], [-7.5, 6.2, 48.36], [-5.38, 9.2, 48.35], [-3.2, 3.0, 48.2], [-0.93, 6.21, 48.2], [0.85, 2.54, 48.31], [-3.31, 10.07, 48.22], [-0.7, 8.22, 48.33], [-1.86, 4.46, 48.69], [2.9, 5.68, 48.19], [-5.18, 6.81, 48.25], [-2.27, 2.13, 46.68], [-4.13, 4.13, 46.7], [-2.31, 6.7, 46.69], [0.2, 5.63, 46.68], [-2.17, 9.26, 46.43], [0.15, 3.03, 46.21], [2.22, 6.16, 46.27], [-4.34, 6.21, 46.44], [2.35, 4.15, 45.97], [-4.5, 8.21, 45.96], [-6.28, 5.69, 45.96], [-0.16, 0.59, 45.97], [-1.06, 6.18, 44.4], [-3.22, 3.13, 44.4], [-5.38, 9.24, 44.4], [-7.54, 6.18, 44.4], [-1.08, 8.49, 44.4], [-1.04, 3.88, 44.4], [1.47, 2.11, 44.39], [-3.58, 10.25, 44.4], [-3.61, 5.69, 44.4], [1.5, 6.67, 44.4], [-4.49, 8.23, 42.79], [2.38, 4.14, 42.79], [-0.15, 0.58, 42.79], [-6.29, 5.68, 42.79], [0.02, 3.13, 42.46], [-2.14, 9.24, 42.46], [-4.3, 6.18, 42.46], [2.18, 6.18, 42.46], [-4.11, 4.14, 42.13], [-2.33, 2.12, 42.14], [0.2, 5.68, 42.13], [-2.31, 6.69, 42.13], [-7.54, 6.18, 40.52], [-5.38, 9.24, 40.52], [-3.22, 3.13, 40.52], [-1.06, 6.18, 40.52], [1.08, 2.38, 40.52], [-3.2, 9.99, 40.52], [-0.69, 8.22, 40.52], [-1.42, 4.14, 40.53], [2.87, 5.69, 40.52], [-4.99, 6.67, 40.52], [-2.33, 2.11, 38.91], [-4.1, 4.14, 38.92], [-2.31, 6.69, 38.91], [0.2, 5.68, 38.91], [-2.14, 9.24, 38.59], [0.02, 3.12, 38.59], [2.18, 6.18, 38.59], [-4.3, 6.18, 38.59], [2.37, 4.14, 38.26], [-4.49, 8.23, 38.26], [-6.29, 5.68, 38.26], [-0.15, 0.58, 38.26], [-1.06, 6.18, 36.65], [-3.22, 3.13, 36.65], [-5.38, 9.24, 36.65], [-7.54, 6.18, 36.65], [-1.08, 8.49, 36.65], [-1.04, 3.88, 36.65], [1.47, 2.11, 36.65], [-3.58, 10.25, 36.65], [-3.61, 5.69, 36.65], [1.5, 6.67, 36.65], [-4.54, 8.2, 35.09], [2.25, 4.27, 35.31], [-0.14, 0.6, 35.03], [-6.3, 5.68, 35.08], [0.23, 3.06, 34.79], [-2.22, 9.26, 34.64], [-4.36, 6.22, 34.6], [2.22, 6.19, 34.73], [-4.13, 4.14, 34.42], [-2.24, 2.22, 34.5], [0.18, 5.66, 34.24], [-2.33, 6.74, 34.3], [-7.52, 6.12, 32.78], [-5.29, 9.02, 32.17], [-3.17, 3.07, 32.94], [-1.0, 6.3, 32.79], [0.96, 2.5, 32.65], [-3.34, 9.96, 32.81], [-0.64, 8.28, 32.68], [-1.97, 4.57, 32.23], [2.82, 5.46, 32.9], [-5.17, 6.71, 32.76], [-2.03, 1.92, 31.73], [0.14, 5.86, 31.08], [-0.19, 3.36, 30.82], [2.32, 6.05, 31.05], [2.07, 4.09, 30.59], [4.32, 6.11, 30.73]], "relaxed_positions_A": [[-4.32, 6.59, 7.95], [-2.15, 7.8, 7.22], [-2.16, 9.18, 9.45], [-4.32, 10.71, 9.62], [-4.32, 6.15, 11.77], [-2.16, 7.68, 11.68], [-2.16, 9.17, 13.88], [-4.32, 10.69, 13.88], [-4.32, 6.11, 16.04], [-2.16, 7.64, 16.04], [-2.16, 9.17, 18.2], [-4.32, 10.69, 18.2], [-4.32, 6.11, 20.36], [-2.16, 7.64, 20.36], [-2.16, 9.17, 22.52], [-4.32, 10.69, 22.52], [-4.36, 6.19, 24.61], [-2.12, 7.62, 24.69], [-2.12, 9.1, 26.9], [-4.29, 10.58, 26.65], [-4.12, 6.5, 28.38], [-2.29, 8.03, 29.3], [0.0, 0.48, 7.95], [-6.48, 7.8, 7.22], [2.17, 3.07, 9.45], [0.0, 4.6, 9.62], [0.01, 0.04, 11.77], [-6.48, 7.68, 11.68], [2.16, 3.06, 13.88], [0.0, 4.58, 13.88], [0.0, 0.0, 16.04], [-6.48, 7.64, 16.04], [2.16, 3.06, 18.2], [0.0, 4.58, 18.2], [0.0, 0.0, 20.36], [-6.48, 7.64, 20.36], [2.16, 3.06, 22.52], [0.0, 4.58, 22.52], [-8.58, 6.16, 24.63], [-6.49, 7.75, 24.75], [2.12, 3.11, 27.02], [-0.0, 4.72, 27.07], [-8.35, 6.08, 28.61], [-6.32, 7.63, 29.06], [0.0, 6.59, 7.95], [-2.15, 1.69, 7.22], [-2.16, 3.07, 9.45], [-4.32, 4.6, 9.62], [0.01, 6.15, 11.77], [-2.16, 1.57, 11.68], [-2.16, 3.06, 13.88], [-4.32, 4.58, 13.88], [0.0, 6.11, 16.04], [2.16, 7.64, 16.04], [-2.16, 3.06, 18.2], [-4.32, 4.58, 18.2], [0.0, 6.11, 20.36], [-2.16, 1.53, 20.36], [-2.16, 3.06, 22.52], [-4.32, 4.58, 22.52], [0.02, 6.04, 24.75], [2.17, 7.59, 24.59], [-2.06, 3.15, 26.6], [-4.29, 4.56, 26.71], [-0.12, 6.69, 29.0], [-2.01, 1.52, 28.62], [2.26, 3.99, 50.45], [-0.1, 0.65, 50.46], [-0.16, 3.21, 50.25], [2.34, 6.02, 50.11], [-2.39, 1.98, 49.87], [0.25, 5.71, 49.86], [-7.52, 6.15, 48.44], [-5.4, 9.15, 48.43], [-3.22, 2.96, 48.29], [-0.95, 6.17, 48.28], [0.83, 2.5, 48.39], [-3.33, 10.03, 48.3], [-0.72, 8.18, 48.42], [-1.88, 4.42, 48.77], [2.88, 5.64, 48.27], [-5.2, 6.77, 48.34], [-2.29, 2.08, 46.76], [-4.14, 4.09, 46.78], [-2.33, 6.66, 46.78], [0.18, 5.58, 46.76], [-2.19, 9.22, 46.52], [0.13, 2.99, 46.3], [2.2, 6.11, 46.35], [-4.36, 6.17, 46.53], [2.33, 4.11, 46.06], [-4.52, 8.17, 46.04], [-6.3, 5.65, 46.04], [-0.18, 0.55, 46.05], [-1.08, 6.14, 44.48], [-3.24, 3.08, 44.48], [-5.4, 9.19, 44.48], [-7.56, 6.14, 44.48], [-1.1, 8.44, 44.48], [-1.06, 3.83, 44.48], [1.45, 2.06, 44.48], [-3.6, 10.21, 44.48], [-3.63, 5.65, 44.48], [1.48, 6.63, 44.48], [-4.51, 8.18, 42.87], [2.36, 4.1, 42.87], [-0.17, 0.54, 42.87], [-6.31, 5.63, 42.87], [0.0, 3.08, 42.54], [-2.16, 9.19, 42.54], [-4.32, 6.14, 42.54], [2.16, 6.14, 42.54], [-4.13, 4.1, 42.22], [-2.35, 2.07, 42.22], [0.18, 5.63, 42.21], [-2.33, 6.65, 42.22], [-7.56, 6.14, 40.61], [-5.4, 9.19, 40.61], [-3.24, 3.08, 40.61], [-1.08, 6.14, 40.61], [1.06, 2.33, 40.61], [-3.22, 9.95, 40.61], [-0.71, 8.18, 40.6], [-1.44, 4.1, 40.61], [2.85, 5.65, 40.61], [-5.01, 6.63, 40.61], [-2.35, 2.07, 39.0], [-4.12, 4.1, 39.0], [-2.33, 6.65, 39.0], [0.18, 5.63, 39.0], [-2.16, 9.19, 38.67], [0.0, 3.08, 38.67], [2.16, 6.14, 38.67], [-4.32, 6.14, 38.67], [2.36, 4.1, 38.34], [-4.51, 8.18, 38.35], [-6.31, 5.63, 38.34], [-0.17, 0.54, 38.34], [-1.08, 6.14, 36.73], [-3.24, 3.08, 36.73], [-5.4, 9.19, 36.73], [-7.56, 6.14, 36.73], [-1.1, 8.44, 36.73], [-1.06, 3.83, 36.73], [1.45, 2.06, 36.73], [-3.6, 10.21, 36.74], [-3.63, 5.65, 36.73], [1.48, 6.63, 36.73], [-4.54, 8.17, 35.14], [2.27, 4.18, 35.28], [-0.17, 0.55, 35.12], [-6.31, 5.64, 35.15], [0.16, 3.01, 34.88], [-2.22, 9.22, 34.73], [-4.37, 6.17, 34.7], [2.2, 6.14, 34.83], [-4.16, 4.09, 34.49], [-2.27, 2.16, 34.54], [0.18, 5.6, 34.31], [-2.33, 6.69, 34.38], [-7.54, 6.09, 32.86], [-5.35, 9.04, 32.52], [-3.2, 3.03, 32.99], [-1.02, 6.24, 32.87], [0.87, 2.44, 32.75], [-3.33, 9.94, 32.89], [-0.66, 8.22, 32.73], [-1.96, 4.51, 32.3], [2.86, 5.51, 32.97], [-5.18, 6.68, 32.86], [-2.11, 1.88, 31.74], [0.12, 5.82, 31.1], [-0.19, 3.26, 30.89], [2.32, 6.0, 31.12], [2.09, 4.03, 30.75], [4.3, 6.22, 30.75]], "largest_force_eV_per_A": 0.063}, "notes_on_the_results": {"warnings": ["La₂Zr₂O₇'s bare levels, and so the dipole, are those of its partly filled plane, and may be far from a real surface's. So may the line-up, where the crystals hardly bond."]}, "run_times": ["structure search with the learned potential PET-MAD and D3 (176 atoms): 298 s on 16 vCPUs (Intel Xeon).", "r²SCAN+rVV10 potentials and edges of a bulk crystal in our DFT code, 2 runs (2 to 22 atoms): 6 to 9 s each on 16 vCPUs (AMD EPYC, Intel Xeon).", "HSE06 band edges of a bulk crystal in our DFT code (2 atoms): 11 s on 16 vCPUs (Intel Xeon).", "HSE06 band edges of a bulk crystal in our DFT code (22 atoms): 13 s on 60 vCPUs (AMD EPYC).", "r²SCAN+rVV10 relaxation of a slab in our DFT code, 3 runs (66 to 176 atoms): 38 to 1,105 s each on 16 vCPUs (AMD EPYC).", "r²SCAN+rVV10 single point of a slab in our DFT code, 3 runs (66 to 176 atoms): 79 to 417 s each on 16 vCPUs (AMD EPYC)."]}